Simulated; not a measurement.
{"series": "Wet etching by F⁻, with 3 further water molecules: Si(SiH₃)–H, with H or OH on the centre", "what_changes": "the number of OH groups on the centre", "about": "These values are gathered from the members' own records, and the series may have further members that aren't given here. A pair of members is compared in the methods that have both. The methods disagree on it if two put it in opposite orders, each by more than any stated margin, and it's otherwise too close to tell if one is within that margin. Signs are counted likewise. A percentage is null where the mean size is within the margin. Agreement between methods doesn't show that they're right.", "quantities": [{"quantity": "the free-energy barrier at 25 °C, in kJ/mol, as the largest rise from the separate reactants, their complex or an intermediate", "methods_and_checks": ["Each cluster is a free molecule, whose name gives the bond that breaks after a dash, or as atoms 1 and 2 of its SMILES, and one step's rate isn't a film's etch rate. The functionals' values are def2-TZVPD single points by PySCF 2.15.1, in SMD water unless another continuum is named, on B3LYP-D4's structures, which a learned potential proposed, and with B3LYP-D4's vibrations. Any CCSD(T) is Psi4 1.11's DLPNO, with MP2's correction to the basis limit and ωB97M-V's solvation. The separate reactants are the cluster alone, and the etchant with its waters, each at 1 mol/L but for water, which is pure. Every method's barrier is along the path whose top is the lowest found by ωB97M-V, though it may start from a minimum beside that path, and every method's highest free energy is on that same path, which needn't be the lowest by the other methods. These calculations missed their check against measurements. ωB97M-V's barriers are 13 kJ/mol (17%) off on average for molecules in water, and order 49 of 53 clearly different pairs rightly, but its differences are about as far off as the measured ones are large. Against films' etch rates it's 27 kJ/mol (30%) off for Si, Ge and their compounds, and 44 (54%) too low for metals' oxides. It orders only 24 of 35 clear pairs of films rightly, and wrongly makes nitride faster than silica in dilute HF, and Ge slower than Si in H₂O₂."], "members": [{"member": "SiH₂(SiH₃)–H", "note": "Associative.", "ωB97M-V": 114.1, "PBE0-D3(BJ)": 106.6, "r²SCAN-D4": 96.3, "LC-ωPBE-D3(BJ)": 118.6, "CCSD(T)": 122.9, "ωB97M-V in C-PCM": 108.6}, {"member": "SiH(SiH₃)(OH)–H", "note": "Associative.", "ωB97M-V": 84.9, "PBE0-D3(BJ)": 76.4, "r²SCAN-D4": 61.7, "LC-ωPBE-D3(BJ)": 92.0, "CCSD(T)": 93.5, "ωB97M-V in C-PCM": 75.7}, {"member": "Si(SiH₃)(OH)₂–H", "note": "Associative.", "ωB97M-V": 68.2, "PBE0-D3(BJ)": 65.5, "LC-ωPBE-D3(BJ)": 80.4, "CCSD(T)": 79.0, "ωB97M-V in C-PCM": 57.5}]}, {"quantity": "the path's highest free energy above the separate reactants at 25 °C, in kJ/mol", "methods_and_checks": ["Each cluster is a free molecule, whose name gives the bond that breaks after a dash, or as atoms 1 and 2 of its SMILES, and one step's rate isn't a film's etch rate. The functionals' values are def2-TZVPD single points by PySCF 2.15.1, in SMD water unless another continuum is named, on B3LYP-D4's structures, which a learned potential proposed, and with B3LYP-D4's vibrations. Any CCSD(T) is Psi4 1.11's DLPNO, with MP2's correction to the basis limit and ωB97M-V's solvation. The separate reactants are the cluster alone, and the etchant with its waters, each at 1 mol/L but for water, which is pure. Every method's barrier is along the path whose top is the lowest found by ωB97M-V, though it may start from a minimum beside that path, and every method's highest free energy is on that same path, which needn't be the lowest by the other methods. These calculations missed their check against measurements. ωB97M-V's barriers are 13 kJ/mol (17%) off on average for molecules in water, and order 49 of 53 clearly different pairs rightly, but its differences are about as far off as the measured ones are large. Against films' etch rates it's 27 kJ/mol (30%) off for Si, Ge and their compounds, and 44 (54%) too low for metals' oxides. It orders only 24 of 35 clear pairs of films rightly, and wrongly makes nitride faster than silica in dilute HF, and Ge slower than Si in H₂O₂."], "members": [{"member": "SiH₂(SiH₃)–H", "ωB97M-V": 114.1, "PBE0-D3(BJ)": 106.6, "r²SCAN-D4": 96.3, "LC-ωPBE-D3(BJ)": 118.6, "CCSD(T)": 122.9, "ωB97M-V in C-PCM": 108.6}, {"member": "SiH(SiH₃)(OH)–H", "ωB97M-V": 84.9, "PBE0-D3(BJ)": 76.4, "r²SCAN-D4": 61.7, "LC-ωPBE-D3(BJ)": 92.0, "CCSD(T)": 93.5, "ωB97M-V in C-PCM": 75.7}, {"member": "Si(SiH₃)(OH)₂–H", "ωB97M-V": 68.2, "PBE0-D3(BJ)": 65.5, "LC-ωPBE-D3(BJ)": 80.4, "CCSD(T)": 79.0, "ωB97M-V in C-PCM": 57.5}]}]}